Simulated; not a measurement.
{"property": "energy of a planar fault in a random alloy", "host": "Mo", "host_structure": "bcc", "alloy": "Mo(1−x)Re(x) at x = 0.333", "fault": "midpoint of the slip by 1/2[1 -1 1] on (1 1 0)", "series": ["The midpoint of the slip by 1/2[1 -1 1] on (1 1 0) in bcc Mo(1−x)Re(x)"], "definition": "The energy is the excess over the same cell before it slips, for each unit of area. The midpoint lies at or near the top of the slip's barrier. It's the mean over six planes, each slipped in turn, with no atoms changing places, and so with no segregation. The alloy is taken as random, in the host's structure, and needn't be stable so.", "method": "r²SCAN, with plane waves and PAW, in a leaning periodic cell of 72 atoms with no vacuum, and one fault in its 13 Å. The cell is a special quasirandom one of our own making, with as many guests in each plane, annealed so that their pairs, and the changes in those on slipping, are near a random alloy's. Its volume and atoms were relaxed. After each slip the atoms and the cell's height relaxed again, with each atomic plane's centre held sideways. The plane waves faded out smoothly about a cutoff of 450 eV, with Gaussian smearing of 0.2 eV, and energies are taken to zero width. It was relaxed on 3×3×2 k-points, and its energy is on 6×5×4. The DFT code's search for lower electronic states ran on each final structure, on the coarser mesh, and included magnetic ones. PBEsol and RPBE repeated every slip as single points on r²SCAN's structures, at 330 and 330 eV. The structures were scaled by 0.993 for PBEsol and 1.008 for RPBE, which brings the pure host to that functional's own volume. There is no spin–orbit coupling, and no vibration or temperature. r²SCAN took 3 such cells, from different seeds, and the energy is their mean. The other methods took the first alone, and add r²SCAN's change from that to the mean. The details below are the first's.", "known_errors": "The energy of slip hasn't been checked against measurements. Denser k-meshes moved three metallic alloys' energies by about 2 mJ/m² or less, which is up to a third of a small one. Six pure metals in this short cell were within 3 mJ/m² of their own records, which is 16% for Ag. Dilute cells from different seeds can be alike, and then understate the error. ", "fault_energy_mJ_per_m2": {"r2SCAN": 1188, "PBEsol": 1111, "RPBE": 1013}, "agreement": "The methods agree on the sign. They span 175, or 16% of their mean size.", "by_cell_r2SCAN_mJ_per_m2": [1189, 1189, 1187], "by_slip_mJ_per_m2": {"r2SCAN": [1202, 1206, 1159, 1202, 1160, 1206], "PBEsol": [1124, 1128, 1085, 1125, 1083, 1127], "RPBE": [1025, 1029, 988, 1026, 987, 1028]}, "standard_deviation_of_single_slips_r2SCAN_mJ_per_m2": 23.1, "at_the_fault_r2SCAN": {"on_the_coarser_mesh_mJ_per_m2": 1201, "expansion_along_the_normal_ang": 0.14, "bonds_across_a_plane": {"Mo–Mo": {"count": 10.7, "mean_ang": 2.744}, "Mo–Re": {"count": 10.7, "mean_ang": 2.739}, "Re–Re": {"count": 2.7, "mean_ang": 2.731}}}, "before_the_slip_r2SCAN": {"a_ang": 3.131, "a_over_the_host's": 0.9937, "bonds_in_the_cell": {"Mo–Mo": {"count": 128.0, "mean_ang": 2.709}, "Mo–Re": {"count": 128.0, "mean_ang": 2.711}, "Re–Re": {"count": 32.0, "mean_ang": 2.722}}, "mean_bader_charges_e": {"Mo": 0.26, "Re": -0.52}, "cell_ang": [[7.23, -5.113, 0.0], [1.808, 10.225, 0.0], [0.0, 0.0, 13.283]], "atoms_ang": ["Mo 0.878 1.265 1.118", "Mo 7.220 -1.303 1.098", "Mo 3.622 1.308 1.085", "Mo 2.714 3.811 1.095", "Re 6.325 1.295 1.103", "Re 5.409 3.866 1.116", "Mo 1.807 6.376 1.119", "Re 8.139 3.820 1.129", "Mo 4.518 6.407 1.101", "Mo 1.814 -1.261 1.110", "Re 5.404 -3.842 1.113", "Mo 4.542 -1.270 1.091", "Mo -0.002 0.010 3.337", "Re 6.301 -2.567 3.349", "Mo 2.737 0.016 3.329", "Mo 1.813 2.564 3.311", "Mo 5.413 -0.009 3.316", "Re 4.543 2.566 3.320", "Mo 0.884 5.095 3.310", "Mo 7.225 2.553 3.322", "Re 3.613 5.114 3.291", "Mo 2.714 7.668 3.318", "Re 6.335 5.110 3.322", "Mo 3.612 -2.565 3.329", "Mo 0.923 1.295 5.536", "Mo 7.241 -1.276 5.542", "Mo 3.605 1.283 5.555", "Mo 2.739 3.855 5.525", "Mo 6.305 1.256 5.536", "Mo 5.406 3.841 5.533", "Mo 1.827 6.383 5.514", "Mo 8.119 3.830 5.516", "Re 4.549 6.398 5.511", "Re 1.782 -1.260 5.535", "Re 5.454 -3.851 5.573", "Re 4.503 -1.290 5.549", "Re 0.000 0.025 7.733", "Mo 6.316 -2.544 7.741", "Re 2.726 -0.011 7.750", "Re 1.792 2.567 7.757", "Mo 5.436 -0.004 7.773", "Mo 4.521 2.538 7.767", "Mo 0.907 5.130 7.753", "Mo 7.246 2.578 7.735", "Re 3.599 5.092 7.754", "Mo 2.730 7.669 7.727", "Mo 6.309 5.103 7.745", "Mo 3.608 -2.581 7.746", "Re 0.913 1.250 9.947", "Re 7.244 -1.300 9.959", "Mo 3.603 1.299 9.968", "Mo 2.716 3.819 9.984", "Re 6.330 1.294 9.967", "Mo 5.430 3.854 9.959", "Mo 1.795 6.363 9.974", "Mo 8.143 3.830 9.960", "Mo 4.509 6.392 9.979", "Mo 1.792 -1.292 9.956", "Re 5.428 -3.831 9.931", "Mo 4.519 -1.271 9.960", "Mo -0.014 0.020 12.179", "Re 6.334 -2.559 12.150", "Mo 2.703 0.001 12.167", "Re 1.793 2.562 12.182", "Mo 5.429 -0.008 12.156", "Re 4.539 2.540 12.159", "Mo 0.891 5.126 12.184", "Mo 7.226 2.576 12.196", "Mo 3.617 5.106 12.196", "Re 2.705 7.673 12.195", "Mo 6.337 5.109 12.178", "Mo 3.624 -2.568 12.168"]}, "run_times": ["r²SCAN relaxation of the perfect crystal, in the DFT code (1 atoms): 13 s on 8 vCPUs (AMD EPYC).", "r²SCAN relaxation and single point of the perfect alloy, in the DFT code, 3 runs (72 atoms): 661 to 1,120 s each on 16 vCPUs (AMD EPYC).", "r²SCAN relaxation and single point of the alloy, slipped on one plane, in the DFT code, 18 runs (72 atoms): 695 to 1,238 s each on 16 vCPUs (AMD EPYC).", "PBEsol search for the perfect crystal's volume, in the DFT code (1 atoms): 5 s on 8 vCPUs (AMD EPYC).", "PBEsol single points on r²SCAN's structures, in the DFT code, 7 runs (72 atoms): 181 to 224 s each on 16 vCPUs (AMD EPYC).", "RPBE search for the perfect crystal's volume, in the DFT code (1 atoms): 6 s on 8 vCPUs (AMD EPYC).", "RPBE single points on r²SCAN's structures, in the DFT code, 7 runs (72 atoms): 179 to 254 s each on 16 vCPUs (AMD EPYC)."]}